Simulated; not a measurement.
{"material": "P6₃mc CdS(11-20) on F-43m BAs(110)", "family": "junctions of semiconductors and insulators", "design": {"substrate": "BAs", "film": "CdS", "fit": 1}, "method": "One abrupt interface between two stoichiometric slabs in vacuum, at 0 K, with the film strained to the substrate. Each crystal was relaxed beforehand in r²SCAN+rVV10 in VASP. The learned potential PET-MAD ranked its faces and endings, and with D3 chose the arrangement, and but for a ferromagnet set the film's thinning and inner displacements and each slab's far face, which DFT holds as they are. r²SCAN+rVV10 in our DFT code (PAW, 480 eV, dipole correction) relaxed up to 6 Å on each side of the interface, and the same atoms of each slab alone, for up to three pairs of endings. The values are those of the pair with the highest work of separation less what its two cuts cost in the potential. Band edges are those of the unstrained bulk crystals in HSE06, plus any spin–orbit shift from r²SCAN in VASP, lined up by the atoms' potentials in each slab's middle, and followed to the interface along any field there.", "check_against_measurements": {"summary": "The valence offsets were compared with published measurements on 103 pairs, whatever face was measured, and the conduction offsets on 40, many of them derived from measured gaps. They were 0.91 and 0.93 eV off (root mean square). Half of the valence offsets were within 0.38 eV, but 19 missed by over 1 eV, and the worst by 3.9 eV. Sorted afterwards, those with a face that is said to be made neutral by a partly filled plane, or with a warning of a field, did no better than predicting no change, and those with a gap of over 6 eV were about 1.2 eV off. The work and the dipole are unchecked. About a fifth of the library was added after this comparison: most of its magnets, ordered alloys and semimetals, every crystal of over 24 atoms, and those with Pr, Nd or a noble gas.", "properties": {"valence offset": {"bar": "missed, with a mean error in a change of 0.92 eV, against a bar of 0.35 and 1.76 for predicting no change", "least_change_taken_as_resolved": "0.95 eV"}, "conduction offset": {"bar": "missed, with a mean error in a change of 0.70 eV, against a bar of 0.35 and 1.42 for predicting no change", "least_change_taken_as_resolved": "0.95 eV"}}}, "known_limit": "Our DFT code often warns that a k-mesh, which is shifted off Γ, lacks the crystal's symmetry. For 107 bulk crystals with that warning, the HSE06 gaps were within 0.1 eV of VASP's. Its effect on the slabs is untested.", "warnings": ["Nothing tests whether the two crystals would react, or whether this interface could be grown. Other faces, endings or oxygen contents can give very different values."], "caution": "Some of these results are doubtful; see the notes after them.", "substrate": {"formula": "BAs", "space_group": "F-43m", "lattice_lengths_A": [4.78, 4.78, 4.78], "face": "(110)", "cells_in_the_ending": 1, "outer_planes_before_relaxing": "BAs, BAs at 1.7 Å", "hse06_gap_eV": 1.75, "spin_orbit_coupling_included": true, "bare_ionisation_energy_eV": 5.45, "bare_electron_affinity_eV": 3.69}, "film": {"formula": "CdS", "space_group": "P6_3mc", "lattice_lengths_A": [4.149, 4.149, 6.761], "face": "(11-20)", "cells_in_the_ending": 1, "outer_planes_before_relaxing": "Cd₂S₂, Cd₂S₂ at 2.1 Å", "hse06_gap_eV": 2.19, "spin_orbit_coupling_included": true, "bare_ionisation_energy_eV": 6.67, "bare_electron_affinity_eV": 4.48}, "fit": "2 cells of CdS(11-20) on 6 of BAs(110), with [0001] along [1-10], in 97.0 Å² and 240 atoms; the film is strained by +0.0% and −0.2% in the plane and +0.1% along its normal", "values": {"valence_offset_eV": -1.58, "conduction_offset_eV": -1.14, "work_of_separation_J_per_m2": 0.66, "shortest_distance_across_A": 1.87, "interface_dipole_eV": -0.36, "alignment": "staggered (type II), with the lower conduction edge in CdS and the higher valence edge in BAs"}, "standard_errors": {}, "definitions": {"valence_offset_eV": "The film's valence edge less the substrate's.", "conduction_offset_eV": "The film's conduction edge less the substrate's.", "work_of_separation_J_per_m2": "The energy to part the interface into two relaxed slabs, with the film still strained.", "shortest_distance_across_A": "The shortest distance between an atom of the substrate and one of the film.", "interface_dipole_eV": "How far joining raises the film's levels against the substrate's, from where a common vacuum level puts them."}, "search": ["the learned potential PET-MAD, with D3's dispersion, relaxed 32 placings, and has a work of separation of 0.74 J/m² for this one", "BAs ends, before relaxing and in one cell of its face, in BAs, BAs at 1.7 Å", "CdS ends, before relaxing and in one cell of its face, in Cd₂S₂, Cd₂S₂ at 2.1 Å"], "other_endings": [], "bonding": "shortest distance across 1.87 Å (S–B, the film's atom first); contacts within 1.17 times their covalent radii and 0.7 Å of both atoms' shortest: S–B 3.1 per nm² at 1.87–1.96 Å, Cd–B 3.1 per nm² at 2.25–2.36 Å, S–As 1.0 per nm² at 2.34 Å, Cd–As 3.1 per nm² at 2.60–3.06 Å", "structure": {"cell_A": [[6.761, 0.0, 0.0], [0.0, 14.341, 0.0], [0.0, 0.0, 53.76]], "symbols": "B As B As B As B As B As B As B As B As B As B As B As B As B As B As B As B As B As B As B As B As B As B As B As B As B As B As B As B As B As B As B As B As B As B As B As B As B As B As B As B As B As B As B As B As B As B As B As B As B As B As B As B As B As B As B As B As B As B As B As B As B As B As B As B As B As B As B As B As B As B As B As B As B As B As B As B As B As B As B As B As B As B As B As B As Cd Cd S S Cd Cd S S Cd Cd S S Cd Cd S S Cd Cd S S Cd Cd S S Cd Cd S S Cd Cd S S Cd Cd S S Cd Cd S S Cd Cd S S Cd Cd S S Cd Cd S S Cd Cd S S Cd Cd S S Cd Cd S S Cd Cd S S Cd Cd S S", "substrate_atoms": 168, "positions_from_the_learned_potential_A": [[1.69, 2.12, 7.06], [6.76, 1.12, 6.53], [6.76, 4.78, 8.36], [1.69, 3.61, 8.38], [1.69, 2.38, 10.08], [0.0, 1.19, 10.06], [0.0, 0.0, 11.75], [1.69, 3.59, 11.75], [1.69, 2.39, 13.44], [0.0, 1.2, 13.44], [0.0, 0.0, 15.13], [1.69, 3.59, 15.13], [1.69, 2.39, 16.82], [0.0, 1.2, 16.82], [0.0, 4.78, 18.51], [1.69, 3.59, 18.51], [1.69, 2.39, 20.2], [0.0, 1.2, 20.2], [0.0, 0.0, 21.89], [1.69, 3.59, 21.89], [1.69, 2.39, 23.58], [0.0, 1.2, 23.58], [0.01, 14.33, 25.26], [1.7, 3.59, 25.27], [1.74, 2.37, 26.93], [0.04, 1.19, 26.92], [0.01, 0.02, 28.63], [1.81, 3.49, 28.68], [1.69, 6.9, 7.06], [6.76, 5.9, 6.53], [6.76, 9.56, 8.36], [1.69, 8.39, 8.38], [1.69, 7.16, 10.08], [0.0, 5.97, 10.06], [0.0, 4.78, 11.75], [1.69, 8.37, 11.75], [1.69, 7.17, 13.44], [0.0, 5.98, 13.44], [0.0, 4.78, 15.13], [1.69, 8.37, 15.13], [1.69, 7.17, 16.82], [0.0, 5.98, 16.82], [0.0, 9.56, 18.51], [1.69, 8.37, 18.51], [1.69, 7.17, 20.2], [0.0, 5.98, 20.2], [0.0, 4.78, 21.89], [1.69, 8.37, 21.89], [1.69, 7.17, 23.58], [0.0, 5.98, 23.58], [0.01, 4.78, 25.28], [1.69, 8.36, 25.3], [1.68, 7.16, 27.05], [0.0, 5.95, 27.02], [0.05, 4.5, 28.45], [1.54, 8.57, 28.64], [1.69, 11.68, 7.06], [6.76, 10.68, 6.53], [6.76, 14.34, 8.36], [1.69, 13.17, 8.38], [1.69, 11.94, 10.08], [0.0, 10.75, 10.06], [0.0, 9.56, 11.75], [1.69, 13.15, 11.75], [1.69, 11.95, 13.44], [0.0, 10.76, 13.44], [0.0, 9.56, 15.13], [1.69, 13.15, 15.13], [1.69, 11.95, 16.82], [0.0, 10.76, 16.82], [0.0, 14.34, 18.51], [1.69, 13.15, 18.51], [1.69, 11.95, 20.2], [0.0, 10.76, 20.2], [0.0, 9.56, 21.89], [1.69, 13.15, 21.89], [1.69, 11.95, 23.58], [0.0, 10.76, 23.58], [6.75, 9.55, 25.25], [1.69, 13.15, 25.24], [1.66, 11.96, 26.91], [6.72, 10.79, 26.89], [6.64, 9.66, 28.55], [1.64, 13.07, 28.64], [5.07, 2.12, 7.06], [3.38, 1.12, 6.53], [3.38, 4.78, 8.36], [5.07, 3.61, 8.38], [5.07, 2.38, 10.08], [3.38, 1.19, 10.06], [3.38, 0.0, 11.75], [5.07, 3.59, 11.75], [5.07, 2.39, 13.44], [3.38, 1.2, 13.44], [3.38, 0.0, 15.13], [5.07, 3.59, 15.13], [5.07, 2.39, 16.82], [3.38, 1.2, 16.82], [3.38, 4.78, 18.51], [5.07, 3.59, 18.51], [5.07, 2.39, 20.2], [3.38, 1.2, 20.2], [3.38, 0.0, 21.89], [5.07, 3.59, 21.89], [5.07, 2.39, 23.58], [3.38, 1.2, 23.58], [3.38, 14.32, 25.23], [5.07, 3.58, 25.27], [5.1, 2.31, 26.88], [3.4, 1.14, 26.92], [3.35, 14.17, 28.5], [5.13, 3.4, 28.59], [5.07, 6.9, 7.06], [3.38, 5.9, 6.53], [3.38, 9.56, 8.36], [5.07, 8.39, 8.38], [5.07, 7.16, 10.08], [3.38, 5.97, 10.06], [3.38, 4.78, 11.75], [5.07, 8.37, 11.75], [5.07, 7.17, 13.44], [3.38, 5.98, 13.44], [3.38, 4.78, 15.13], [5.07, 8.37, 15.13], [5.07, 7.17, 16.82], [3.38, 5.98, 16.82], [3.38, 9.56, 18.51], [5.07, 8.37, 18.51], [5.07, 7.17, 20.2], [3.38, 5.98, 20.2], [3.38, 4.78, 21.89], [5.07, 8.37, 21.89], [5.07, 7.17, 23.58], [3.38, 5.98, 23.58], [3.38, 4.8, 25.32], [5.07, 8.35, 25.28], [5.07, 7.18, 27.01], [3.4, 5.99, 27.07], [3.51, 4.68, 28.69], [5.03, 8.44, 28.64], [5.07, 11.68, 7.06], [3.38, 10.68, 6.53], [3.38, 14.34, 8.36], [5.07, 13.17, 8.38], [5.07, 11.94, 10.08], [3.38, 10.75, 10.06], [3.38, 9.56, 11.75], [5.07, 13.15, 11.75], [5.07, 11.95, 13.44], [3.38, 10.76, 13.44], [3.38, 9.56, 15.13], [5.07, 13.15, 15.13], [5.07, 11.95, 16.82], [3.38, 10.76, 16.82], [3.38, 14.34, 18.51], [5.07, 13.15, 18.51], [5.07, 11.95, 20.2], [3.38, 10.76, 20.2], [3.38, 9.56, 21.89], [5.07, 13.15, 21.89], [5.07, 11.95, 23.58], [3.38, 10.76, 23.58], [3.38, 9.56, 25.28], [5.06, 13.15, 25.25], [5.04, 11.98, 26.93], [3.34, 10.79, 26.93], [3.34, 9.68, 28.7], [5.09, 13.17, 28.64], [5.98, 5.53, 46.61], [2.6, 7.12, 46.61], [3.68, 5.0, 47.23], [0.3, 7.65, 47.22], [6.31, 8.75, 45.1], [2.92, 3.9, 45.1], [3.74, 8.67, 45.0], [0.36, 3.98, 45.0], [6.29, 5.15, 42.9], [2.91, 7.5, 42.9], [3.74, 5.1, 42.98], [0.36, 7.55, 42.98], [6.31, 8.71, 40.87], [2.94, 3.94, 40.88], [3.78, 8.72, 40.88], [0.39, 3.94, 40.87], [6.31, 5.13, 38.8], [2.94, 7.53, 38.8], [3.78, 5.13, 38.8], [0.39, 7.52, 38.8], [6.31, 8.71, 36.72], [2.94, 3.94, 36.72], [3.78, 8.72, 36.72], [0.39, 3.94, 36.72], [6.35, 5.12, 34.66], [3.01, 7.34, 34.79], [3.82, 5.01, 34.6], [0.5, 7.49, 34.68], [6.72, 8.88, 32.66], [2.87, 3.96, 32.49], [4.2, 8.76, 33.08], [0.35, 3.95, 32.57], [6.58, 5.33, 30.56], [3.88, 7.72, 30.9], [3.84, 5.26, 30.51], [1.23, 7.63, 30.72], [5.98, 12.7, 46.61], [2.6, 14.29, 46.61], [3.68, 12.17, 47.23], [0.3, 0.48, 47.22], [6.31, 1.58, 45.1], [2.92, 11.07, 45.1], [3.74, 1.5, 45.0], [0.36, 11.15, 45.0], [6.29, 12.32, 42.9], [2.91, 0.33, 42.9], [3.74, 12.28, 42.98], [0.36, 0.38, 42.98], [6.31, 1.54, 40.87], [2.94, 11.11, 40.88], [3.78, 1.54, 40.88], [0.39, 11.11, 40.87], [6.31, 12.3, 38.8], [2.94, 0.35, 38.8], [3.78, 12.3, 38.8], [0.39, 0.35, 38.8], [6.31, 1.54, 36.72], [2.94, 11.11, 36.72], [3.78, 1.54, 36.72], [0.39, 11.11, 36.72], [6.23, 12.34, 34.7], [2.84, 0.36, 34.67], [3.7, 12.31, 34.58], [0.3, 0.4, 34.58], [6.12, 1.53, 32.5], [2.9, 10.89, 32.6], [3.62, 1.56, 32.56], [0.42, 11.34, 32.56], [6.4, 11.27, 30.15], [2.79, 1.28, 30.2], [3.52, 10.86, 30.12], [0.18, 1.06, 30.17]], "relaxed_positions_A": [[1.69, 2.12, 7.06], [6.76, 1.12, 6.53], [6.76, 4.78, 8.36], [1.69, 3.61, 8.38], [1.69, 2.38, 10.08], [0.0, 1.19, 10.06], [0.0, 0.0, 11.75], [1.69, 3.59, 11.75], [1.69, 2.39, 13.44], [0.0, 1.2, 13.44], [0.0, 0.0, 15.13], [1.69, 3.59, 15.13], [1.69, 2.39, 16.82], [0.0, 1.2, 16.82], [0.0, 4.78, 18.51], [1.69, 3.59, 18.51], [1.69, 2.39, 20.2], [0.0, 1.2, 20.2], [0.0, 0.0, 21.89], [1.69, 3.59, 21.89], [1.69, 2.39, 23.58], [0.0, 1.2, 23.58], [0.02, 14.33, 25.26], [1.7, 3.6, 25.29], [1.75, 2.35, 26.94], [0.07, 1.17, 26.93], [0.06, 0.0, 28.69], [1.8, 3.54, 28.67], [1.69, 6.9, 7.06], [6.76, 5.9, 6.53], [6.76, 9.56, 8.36], [1.69, 8.39, 8.38], [1.69, 7.16, 10.08], [0.0, 5.97, 10.06], [0.0, 4.78, 11.75], [1.69, 8.37, 11.75], [1.69, 7.17, 13.44], [0.0, 5.98, 13.44], [0.0, 4.78, 15.13], [1.69, 8.37, 15.13], [1.69, 7.17, 16.82], [0.0, 5.98, 16.82], [0.0, 9.56, 18.51], [1.69, 8.37, 18.51], [1.69, 7.17, 20.2], [0.0, 5.98, 20.2], [0.0, 4.78, 21.89], [1.69, 8.37, 21.89], [1.69, 7.17, 23.58], [0.0, 5.98, 23.58], [0.0, 4.78, 25.3], [1.68, 8.37, 25.3], [1.65, 7.19, 27.05], [-0.03, 6.01, 27.03], [0.04, 4.49, 28.36], [1.49, 8.58, 28.64], [1.69, 11.68, 7.06], [6.76, 10.68, 6.53], [6.76, 14.34, 8.36], [1.69, 13.17, 8.38], [1.69, 11.94, 10.08], [0.0, 10.75, 10.06], [0.0, 9.56, 11.75], [1.69, 13.15, 11.75], [1.69, 11.95, 13.44], [0.0, 10.76, 13.44], [0.0, 9.56, 15.13], [1.69, 13.15, 15.13], [1.69, 11.95, 16.82], [0.0, 10.76, 16.82], [0.0, 14.34, 18.51], [1.69, 13.15, 18.51], [1.69, 11.95, 20.2], [0.0, 10.76, 20.2], [0.0, 9.56, 21.89], [1.69, 13.15, 21.89], [1.69, 11.95, 23.58], [0.0, 10.76, 23.58], [6.75, 9.55, 25.25], [1.7, 13.15, 25.23], [1.67, 11.92, 26.89], [6.71, 10.78, 26.9], [6.58, 9.7, 28.61], [1.76, 13.15, 28.5], [5.07, 2.12, 7.06], [3.38, 1.12, 6.53], [3.38, 4.78, 8.36], [5.07, 3.61, 8.38], [5.07, 2.38, 10.08], [3.38, 1.19, 10.06], [3.38, 0.0, 11.75], [5.07, 3.59, 11.75], [5.07, 2.39, 13.44], [3.38, 1.2, 13.44], [3.38, 0.0, 15.13], [5.07, 3.59, 15.13], [5.07, 2.39, 16.82], [3.38, 1.2, 16.82], [3.38, 4.78, 18.51], [5.07, 3.59, 18.51], [5.07, 2.39, 20.2], [3.38, 1.2, 20.2], [3.38, 0.0, 21.89], [5.07, 3.59, 21.89], [5.07, 2.39, 23.58], [3.38, 1.2, 23.58], [3.38, 14.32, 25.24], [5.08, 3.59, 25.29], [5.12, 2.28, 26.89], [3.41, 1.15, 26.93], [3.42, 14.25, 28.56], [5.12, 3.39, 28.6], [5.07, 6.9, 7.06], [3.38, 5.9, 6.53], [3.38, 9.56, 8.36], [5.07, 8.39, 8.38], [5.07, 7.16, 10.08], [3.38, 5.97, 10.06], [3.38, 4.78, 11.75], [5.07, 8.37, 11.75], [5.07, 7.17, 13.44], [3.38, 5.98, 13.44], [3.38, 4.78, 15.13], [5.07, 8.37, 15.13], [5.07, 7.17, 16.82], [3.38, 5.98, 16.82], [3.38, 9.56, 18.51], [5.07, 8.37, 18.51], [5.07, 7.17, 20.2], [3.38, 5.98, 20.2], [3.38, 4.78, 21.89], [5.07, 8.37, 21.89], [5.07, 7.17, 23.58], [3.38, 5.98, 23.58], [3.38, 4.81, 25.32], [5.06, 8.36, 25.28], [5.03, 7.22, 27.0], [3.38, 6.01, 27.06], [3.51, 4.7, 28.66], [4.96, 8.46, 28.67], [5.07, 11.68, 7.06], [3.38, 10.68, 6.53], [3.38, 14.34, 8.36], [5.07, 13.17, 8.38], [5.07, 11.94, 10.08], [3.38, 10.75, 10.06], [3.38, 9.56, 11.75], [5.07, 13.15, 11.75], [5.07, 11.95, 13.44], [3.38, 10.76, 13.44], [3.38, 9.56, 15.13], [5.07, 13.15, 15.13], [5.07, 11.95, 16.82], [3.38, 10.76, 16.82], [3.38, 14.34, 18.51], [5.07, 13.15, 18.51], [5.07, 11.95, 20.2], [3.38, 10.76, 20.2], [3.38, 9.56, 21.89], [5.07, 13.15, 21.89], [5.07, 11.95, 23.58], [3.38, 10.76, 23.58], [3.38, 9.55, 25.27], [5.07, 13.15, 25.26], [5.06, 11.99, 26.94], [3.35, 10.79, 26.91], [3.27, 9.7, 28.69], [5.13, 13.18, 28.65], [5.95, 5.58, 46.63], [2.58, 7.16, 46.63], [3.65, 5.05, 47.24], [0.27, 7.7, 47.24], [6.28, 8.8, 45.12], [2.9, 3.95, 45.12], [3.72, 8.72, 45.02], [0.33, 4.03, 45.02], [6.27, 5.2, 42.92], [2.89, 7.55, 42.92], [3.72, 5.15, 43.0], [0.34, 7.6, 42.99], [6.29, 8.76, 40.89], [2.91, 3.99, 40.89], [3.75, 8.76, 40.89], [0.37, 3.99, 40.89], [6.29, 5.18, 38.81], [2.91, 7.57, 38.82], [3.75, 5.18, 38.82], [0.37, 7.57, 38.81], [6.29, 8.76, 36.74], [2.91, 3.99, 36.74], [3.75, 8.76, 36.74], [0.37, 3.99, 36.74], [6.33, 5.19, 34.67], [2.97, 7.43, 34.76], [3.8, 5.1, 34.64], [0.47, 7.56, 34.68], [6.71, 8.88, 32.57], [2.89, 4.01, 32.52], [4.16, 8.84, 33.03], [0.37, 3.94, 32.65], [6.55, 5.23, 30.59], [3.85, 7.71, 30.9], [3.87, 5.27, 30.51], [1.17, 7.51, 30.7], [5.95, 12.75, 46.63], [2.58, 14.34, 46.63], [3.65, 12.22, 47.24], [0.27, 0.53, 47.24], [6.28, 1.63, 45.12], [2.9, 11.12, 45.12], [3.72, 1.55, 45.02], [0.33, 11.2, 45.02], [6.27, 12.37, 42.92], [2.89, 0.38, 42.92], [3.72, 12.32, 43.0], [0.34, 0.43, 42.99], [6.29, 1.59, 40.89], [2.91, 11.16, 40.89], [3.75, 1.59, 40.89], [0.37, 11.16, 40.89], [6.29, 12.35, 38.81], [2.91, 0.4, 38.82], [3.75, 12.35, 38.82], [0.37, 0.4, 38.81], [6.29, 1.59, 36.74], [2.91, 11.16, 36.74], [3.75, 1.59, 36.74], [0.37, 11.16, 36.74], [6.2, 12.37, 34.71], [2.81, 0.39, 34.69], [3.67, 12.34, 34.6], [0.28, 0.42, 34.62], [6.16, 1.51, 32.49], [2.85, 10.97, 32.59], [3.66, 1.62, 32.65], [0.35, 11.37, 32.57], [6.12, 11.23, 30.22], [2.94, 1.28, 30.28], [3.27, 10.99, 30.06], [0.29, 1.1, 30.18]], "largest_force_eV_per_A": 0.056}, "notes_on_the_results": {"warnings": ["The interface has rearranged, moving an atom of S in CdS by 1.5 Å. The work includes that, and another search could end elsewhere."]}, "run_times": ["structure search with the learned potential PET-MAD and D3 (240 atoms): 743 s on 16 vCPUs (AMD EPYC).", "r²SCAN+rVV10 potentials and edges of a bulk crystal in our DFT code, 2 runs (2 to 4 atoms): 4 to 5 s each on 16 vCPUs (AMD EPYC, Intel Xeon).", "HSE06 band edges of a bulk crystal in our DFT code, 2 runs (2 to 4 atoms): 8 to 23 s each on 16 vCPUs (Intel Xeon).", "r²SCAN+rVV10 relaxation of a slab in our DFT code, 3 runs (72 to 240 atoms): 64 to 2,590 s each on 16 vCPUs (AMD EPYC, Intel Xeon).", "r²SCAN+rVV10 single point of a slab in our DFT code, 3 runs (72 to 240 atoms): 59 to 428 s each on 16 vCPUs (AMD EPYC, Intel Xeon)."]}